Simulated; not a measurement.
{"material": "MoB", "structure_type": "space group I4_1/amd", "space_group": "I4_1/amd (141)", "method": "Plane-wave PAW DFT, on a perfect, fully ordered crystal. r²SCAN, PBEsol and RPBE each relaxed it at 0 K within its space group, and searched its primitive cell for a lower electronic or magnetic state. Each keeps its own lattice. The main method is r²SCAN, whose lattice and moments any further method takes, with no such search. Spin–orbit coupling is left out unless it's named. The values are thermal means at 295 K over the interpolated bands' Fermi surface, of both spins. ρλ is the resistivity times the mean free path if every state has the same path, and at equal specularity and reflection a lower one usually means that walls and grain boundaries cost less. Its mean is that of the mean conductivity. The ballistic conductance is per area of the named plane. Sheets are counted in the double-zone scheme where the space group sticks bands together. A separate HSE06 run did search for a lower state, and the doubts give its result. These values have no lab check of their own.", "conventional_cell_by_method": {"r²SCAN": {"a_A": 3.1157, "c_A": 16.9592}, "PBEsol": {"a_A": 3.1027, "c_A": 16.8818}, "RPBE": {"a_A": 3.1386, "c_A": 17.0889}}, "primitive_cell_in_r²SCAN": {"vectors_A": [[-1.5578, 1.5578, 8.4796], [1.5578, -1.5578, 8.4796], [1.5578, 1.5578, -8.4796]], "fractional_sites": [["Mo", 0.1969, 0.1969, 0.0], ["Mo", 0.9469, 0.4469, 0.5], ["Mo", 0.5531, 0.0531, 0.5], ["Mo", 0.8031, 0.8031, 0.0], ["B", 0.3447, 0.3447, 0.0], ["B", 0.0947, 0.5947, 0.5], ["B", 0.4053, 0.9053, 0.5], ["B", 0.6553, 0.6553, 0.0]]}, "by_method": {"r²SCAN": {"rho_lambda_1e-16_ohm_m2": {"along a": 9.22, "along c": 13.9, "mean": 10.4}, "ballistic_conductance_1e15_S_m2": {"(001)": 0.586, "(100)": 0.782, "(110)": 0.762, "(101)": 0.778, "(111)": 0.76, "mean over all planes": 0.722}, "area_of_both_spins_per_A2": 29.4, "mean_speed_1e5_m_s": 6.57, "states_per_eV_and_atom": 0.306}, "PBEsol": {"rho_lambda_1e-16_ohm_m2": {"along a": 9.18, "along c": 13.6, "mean": 10.3}, "ballistic_conductance_1e15_S_m2": {"(001)": 0.597, "(100)": 0.787, "(110)": 0.766, "(101)": 0.783, "(111)": 0.764, "mean over all planes": 0.728}, "area_of_both_spins_per_A2": 29.7, "mean_speed_1e5_m_s": 6.33, "states_per_eV_and_atom": 0.315}, "RPBE": {"rho_lambda_1e-16_ohm_m2": {"along a": 9.37, "along c": 14.0, "mean": 10.5}, "ballistic_conductance_1e15_S_m2": {"(001)": 0.581, "(100)": 0.77, "(110)": 0.749, "(101)": 0.767, "(111)": 0.747, "mean over all planes": 0.712}, "area_of_both_spins_per_A2": 29.0, "mean_speed_1e5_m_s": 6.07, "states_per_eV_and_atom": 0.333}, "r²SCAN with spin–orbit coupling": {"rho_lambda_1e-16_ohm_m2": {"along a": 9.3, "along c": 14.1, "mean": 10.5}, "ballistic_conductance_1e15_S_m2": {"(001)": 0.58, "(100)": 0.776, "(110)": 0.754, "(101)": 0.773, "(111)": 0.752, "mean over all planes": 0.715}, "area_of_both_spins_per_A2": 29.2, "mean_speed_1e5_m_s": 6.52, "states_per_eV_and_atom": 0.31}, "LAK": {"rho_lambda_1e-16_ohm_m2": {"along a": 9.18, "along c": 14.1, "mean": 10.4}, "ballistic_conductance_1e15_S_m2": {"(001)": 0.582, "(100)": 0.784, "(110)": 0.765, "(101)": 0.78, "(111)": 0.762, "mean over all planes": 0.722}, "area_of_both_spins_per_A2": 29.4, "mean_speed_1e5_m_s": 6.65, "states_per_eV_and_atom": 0.304}, "TASK": {"rho_lambda_1e-16_ohm_m2": {"along a": 9.27, "along c": 14.0, "mean": 10.4}, "ballistic_conductance_1e15_S_m2": {"(001)": 0.585, "(100)": 0.777, "(110)": 0.759, "(101)": 0.774, "(111)": 0.757, "mean over all planes": 0.719}, "area_of_both_spins_per_A2": 29.3, "mean_speed_1e5_m_s": 6.9, "states_per_eV_and_atom": 0.288}, "HSE06": {"rho_lambda_1e-16_ohm_m2": {"along a": 9.32, "along c": 14.2, "mean": 10.5}, "ballistic_conductance_1e15_S_m2": {"(001)": 0.576, "(100)": 0.771, "(110)": 0.755, "(101)": 0.768, "(111)": 0.752, "mean over all planes": 0.712}, "area_of_both_spins_per_A2": 29.0, "mean_speed_1e5_m_s": 7.47, "states_per_eV_and_atom": 0.268}}, "mean_rho_lambda": {"range_across_methods_as_percent_of_their_mean": 2.3, "over_copper's_in_the_same_functional": {"r²SCAN": 1.58, "PBEsol": 1.58, "RPBE": 1.52, "r²SCAN with spin–orbit coupling": 1.59, "LAK": 1.58, "TASK": 1.59, "HSE06": 1.6}}, "sheets_in_r²SCAN_at_0_K_with_at_least_1_percent_of_the_area": [{"copies": 1, "form": "open", "percent_of_the_area": 35.0, "mean_speed_1e5_m_s": 6.79}, {"copies": 1, "form": "open", "percent_of_the_area": 24.0, "mean_speed_1e5_m_s": 5.01}, {"copies": 1, "form": "open", "percent_of_the_area": 21.0, "mean_speed_1e5_m_s": 6.75}, {"copies": 1, "form": "open", "percent_of_the_area": 15.0, "mean_speed_1e5_m_s": 8.59}, {"copies": 1, "form": "open", "percent_of_the_area": 4.3, "mean_speed_1e5_m_s": 4.78}], "percent_of_the_projected_states_within_0.1_eV_of_the_Fermi_level_in_r²SCAN": {"Mo s": 1, "Mo p": 1, "Mo d": 86, "B s": 1, "B p": 12}, "notes_on_the_results": {"doubts": ["In HSE06 the program warned of a possible lower state, with a gap or unpaired spins, though true metals can get that warning too. A search of the primitive cell found none."]}, "run_times": ["r²SCAN relaxation of the crystal, with a search for lower electronic states, in the DFT code (8 atoms): 700 s on 32 vCPUs (AMD EPYC 9755).", "PBEsol relaxation of the crystal, with a search for lower electronic states, in the DFT code (8 atoms): 403 s on 32 vCPUs (Intel Xeon).", "RPBE relaxation of the crystal, with a search for lower electronic states, in the DFT code (8 atoms): 626 s on 32 vCPUs (Intel Xeon).", "r²SCAN Fermi surface, in the DFT code (8 atoms): 69 s on 16 vCPUs (Intel Xeon 6975P-C).", "PBEsol Fermi surface, in the DFT code (8 atoms): 22 s on 16 vCPUs (AMD EPYC).", "RPBE Fermi surface, in the DFT code (8 atoms): 52 s on 16 vCPUs (Intel Xeon).", "r²SCAN with spin–orbit coupling Fermi surface, in the DFT code (8 atoms): 242 s on 16 vCPUs (Intel Xeon).", "LAK Fermi surface, in the DFT code (8 atoms): 97 s on 16 vCPUs (AMD EPYC 9755).", "TASK Fermi surface, in the DFT code (8 atoms): 56 s on 16 vCPUs (Intel Xeon 6975P-C).", "HSE06 Fermi surface, in the DFT code (8 atoms): 262 s on 16 vCPUs (Intel Xeon 6975P-C).", "HSE06 Fermi surface after a search for lower electronic states, in the DFT code (8 atoms): 1,070 s on 16 vCPUs (Intel Xeon 6975P-C)."]}